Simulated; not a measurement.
{"film": "amorphous In–Zn oxide (In:Zn = 1:2)", "defect": "one H in an oxygen vacancy", "series": "Single H atoms in oxygen vacancies in amorphous In–Zn oxide (In:Zn = 1:2), from site to site", "method": "Plane-wave PAW DFT in our DFT code, at the one k-point (¼, ¼, ¼) and at the film's own fixed lattice. r²SCAN found the structures, with the middle of a smooth cutoff at 330 eV in the searches and then at 540 eV. HSE06, DD-PBE0 and HISS are single points at those structures, at 510 eV. DD-PBE0 has 1/ε∞ = 0.249 of exact exchange, by the film's calculated ε∞, and HISS is a double range-separated hybrid. An even number of electrons was relaxed without spin, and then tested for a lower magnetic state in r²SCAN, but in the hybrids only at saddles with a narrow gap. \"HSE06, relaxed\" is no single point, but has each structure converged again in HSE06. At each charge DFT relaxed starting structures about the site, and for a full shell that stayed there a learned potential proposed more. The lowest form at the site was taken, which needn't be the lowest in the cell. Where hops were searched, it then settled, step by step, into any lower minimum that it reaches with its electrons kept, either over less than 0.2 eV or, if that minimum is no hop away, by a way no higher than its lowest hop. Values are for the settled form unless they say otherwise. Only forms with the H on metal were searched, and a hydroxyl beside trapped electrons may lie lower. Further electrons count as the defect's if a metal within 4.2 Å of the H has a good share of them, so their trap may be a new bond beside it. Some starts at −1 moved metals or an O by 1 to 3 Å to make room for one, and how fast such a form arises is unknown. The learned potential followed up only the first round of those starts, and only where that gave a new or lower form. A hop moves an O or H by over 1.5 Å to another site, or changes what an H is bonded to. It keeps any trapped electrons at every minimum and saddle on its way, and in r²SCAN has a barrier back of at least 0.15 eV. Its barrier is r²SCAN's highest saddle over the start, with no zero-point energy or correction for images. Where it has several, those within 0.1 eV of that one were tested too, and some lower ones, as where its prefactor is large. Its rate adds the waiting time over any of them that lengthens the wait by a quarter or more in some method. An untested one may still be the slowest. A rate is along that one way, and counts no time in any minimum but the start. A hop's end may fall further. A single hop may be undone, so these aren't the activation energies of diffusion. Climbing-image nudged elastic bands (NEBs) ran towards the likeliest neighbouring minima. A saddle was sought at each hump, and any that converged was relaxed down both sides, until saddles, or NEBs with no hump, joined the two ends, or a few rounds had run. The lowest hops found are given, with each sort of end in turn. Rates are from harmonic transition-state theory with quantum modes and no thermal expansion, times Skodje and Truhlar's tunnelling factor for a parabolic barrier. A prefactor is one saddle's rate divided by exp(−barrier/kT), so it includes the zero-point energy, which the barrier leaves out. Every method's rate has r²SCAN's prefactor, in which any other mode within 15 cm⁻¹ of zero counts as 15. The modes are the whole cell's, at the lower cutoff. Structures and charges are r²SCAN's. In, Ga and Zn count as bonded to O within 2.65, 2.35 and 2.5 Å, and to H within 2.45, 2.2 and 2.25. A bond to O is broken or made if it passes that by 0.15 Å on both sides. Coordinates are in Å from the O, the vacant site, the H or the middle of two H.", "film's_making": "The film is modelled by 7 cubic, periodic and stoichiometric cells of 156 atoms, with no surface and no hydrogen of their own. A learned potential cooled each from a melt, at 10 K/ps from 1,900 to 700 K, at no pressure. 1 more of this film's cells was dropped for beginning to crystallise. r²SCAN relaxed the cells to zero pressure, though a cube keeps a shear stress of about 1 GPa, and aged them: it put a vacancy (neutral, and +2) or a proton at each O, or a hydride beside each metal atom, relaxed, undid that and relaxed again, and kept any form that was over 0.04 eV lower with no O–O or metal–metal bond. A wider search can still find lower ones. A sputtered or ALD film isn't made so, and its structure may differ.", "known_errors": "At 34 sites r²SCAN's search was repeated with twice the effort and another seed. Of their 50 lowest barriers, 37 stayed within 0.05 eV. The rest moved by a median of 24%, and three several-fold, mostly as the defect began in another form. At the full cutoff and with opposite finite differences, 12 hops' r²SCAN prefactors moved by 0.08 of a decade (root mean square; 20%), but the harmonic approximation itself wasn't tested. Converged again in cells eight times as large, in r²SCAN at the lower cutoff, 61 barriers moved by 0.10 eV (root mean square; 12% of their mean), and most where the defect rearranges the film widely. Nine more had saddles whose filled level lay over r²SCAN's conduction edge or within 0.3 eV of it, and at least four of those ionised. Even with their electrons kept at the defect, the nine fell by 25% on average (17% in HSE06 at those structures), and two by over 75%. At the same structures, 31 r²SCAN barriers differed in VASP by 0.05 eV (root mean square; 6%). Against the RPA at the same structures, 36 barriers of defects with H were on average 12% lower in r²SCAN, and 7 to 8% in HSE06 and DD-PBE0, while HISS's scattered by 12%. For 24 of bare vacancies, the root mean square difference was 5% in HSE06 and DD-PBE0, 10% in r²SCAN and 14% in HISS.", "lab_check": "We found no measured barrier or rate that is known to be this defect's, so these values are unchecked. Models of films' anneals and transistors' drift that were built on like calculations have missed their tests against measurements.", "cell": {"atoms": "In24 Zn48 O84", "side_Å": 12.53, "film's_density_g/cm³": 6.17}, "site": "cell 2, site 115 (In3Zn), an O that was chosen at random, apart from its cell's others", "charges": [{"charge": "+1", "start": {"vacant_O_site_in_the_perfect_film": {"its_metals_(and_how_many_O_each_has)": "Zn at 1.99 Å (4 O), In at 2.17 Å (6 O), In at 2.19 Å (6 O), In at 2.35 Å (5 O)", "Bader_charge_e": -1.31, "electron's_potential_energy_over_the_mean_at_O_eV": 0.08}, "hydrogen_is": "H on metal", "hydrogen": [{"nearest_O_Å": 2.743, "its_metals": "Zn at 1.69 Å (3 O), In at 2.05 Å (5 O)", "Bader_charge_e": -0.48}]}, "search": "36 relaxations at neighbouring places, 16 NEBs and 25 saddles", "ionising": "It can give electrons to the conduction band, as it becomes a hydroxyl. In r²SCAN the lowest such way found has its top 1.71 eV over the start. That is only an upper bound, and has no rate, since the band lies well over its true edge at this k-point. That way is lower than any hop that was found at this charge, so in r²SCAN it would probably ionise first.", "hops": [{"hop": "H moves among the metals", "saddles_on_the_way": 1, "H_moves_Å": [4.36], "film's_change": {"furthest_move": "O by 1.02 Å", "move_over_0.5_Å": "2 O and 2 Zn", "bonds_broken": "1 In–O and 1 Zn–O", "bonds_made": "2 Zn–O"}, "saddle": {"its_unstable_mode_moves_most": "H", "hydrogen": [{"nearest_O_Å": 2.308, "its_metals": "Zn at 1.79 Å (4 O), Zn at 1.85 Å (4 O)", "Bader_charge_e": -0.44}], "atoms_within_3.5_Å_of_the_moving_H_xyz": "H 0.00 0.00 0.00; Zn 1.15 0.01 1.36; Zn -0.78 -1.67 0.05; Zn -1.45 1.25 -1.28; O -1.55 -0.62 -1.59; O -0.31 -1.28 2.03; O 1.90 1.61 0.56; O -0.08 1.60 2.40; O -0.37 2.83 -1.07; O 2.06 -2.26 0.56; In 0.40 3.00 0.93; In -1.59 0.32 2.82", "imaginary_wavenumber_cm⁻¹": 242}, "end": {"hydrogen_is": "H on metal", "hydrogen": [{"nearest_O_Å": 2.561, "its_metals": "Zn at 1.65 Å (4 O), Zn at 1.81 Å (4 O)", "Bader_charge_e": -0.44}]}, "end_over_the_start_eV": {"r²SCAN": 1.18, "HSE06": 1.14, "DD-PBE0": 1.14, "HISS": 1.05, "HSE06, relaxed": 1.14}, "barrier_eV": {"r²SCAN": 1.85, "HSE06": 1.83, "DD-PBE0": 1.84, "HISS": 1.9, "HSE06, relaxed": 1.83}, "barrier's_range_across_methods": {"eV": 0.07, "percent_of_their_mean": 4}, "zero-point_change_eV": -0.03, "rates": {"100 °C": {"prefactor_THz": 230.0, "log10_of_the_rate_per_second": {"r²SCAN": -10.6, "HSE06": -10.4, "DD-PBE0": -10.5, "HISS": -11.2, "HSE06, relaxed": -10.3}, "range_in_decades": 0.9, "H's_rate_over_D's": 1.3}, "250 °C": {"prefactor_THz": 230.0, "log10_of_the_rate_per_second": {"r²SCAN": -3.4, "HSE06": -3.3, "DD-PBE0": -3.4, "HISS": -3.9, "HSE06, relaxed": -3.2}, "range_in_decades": 0.7, "H's_rate_over_D's": 1.3}, "400 °C": {"prefactor_THz": 220.0, "log10_of_the_rate_per_second": {"r²SCAN": 0.5, "HSE06": 0.6, "DD-PBE0": 0.5, "HISS": 0.2, "HSE06, relaxed": 0.7}, "range_in_decades": 0.5, "H's_rate_over_D's": 1.3}}}, {"hop": "from H on metal to a hydroxyl", "saddles_on_the_way": 2, "H_moves_Å": [2.7], "film's_change": {"furthest_move": "O by 0.81 Å", "move_over_0.5_Å": "2 O, 2 In and 2 Zn", "bonds_broken": "2 In–O and 2 Zn–O", "bonds_made": "1 In–O and 1 Zn–O"}, "saddle": {"its_unstable_mode_moves_most": "H", "hydrogen": [{"nearest_O_Å": 1.442, "next_O_Å": 2.67, "between_those_O_Å": 3.02, "nearest_O's_metals": "Zn at 1.90 Å (4 O), Zn at 2.06 Å (4 O), In at 2.08 Å (5 O), In at 2.63 Å (4 O)", "its_metals": "In at 1.77 Å (4 O), In at 2.27 Å (5 O)", "Bader_charge_e": -0.03}], "atoms_within_3.5_Å_of_the_moving_H_xyz": "H 0.00 0.00 0.00; O 1.31 0.09 0.59; In -0.67 -1.61 0.30; In 1.48 1.33 -1.08; O -0.11 2.66 -0.11; O -1.18 0.76 2.43; Zn 2.39 -1.46 -0.23; O 1.03 -2.88 -0.14; Zn -0.59 -0.26 -3.00; Zn 2.05 0.73 2.22; O 2.75 -0.29 -1.68; O -0.16 -2.40 2.23; O 0.68 1.18 -3.01; In -2.28 2.47 -0.50; In -0.50 2.77 2.00", "imaginary_wavenumber_cm⁻¹": 1299}, "end": {"hydrogen_is": "a hydroxyl", "hydrogen": [{"nearest_O_Å": 1.022, "next_O_Å": 1.55, "between_those_O_Å": 2.56, "nearest_O's_metals": "Zn at 1.95 Å (4 O), In at 2.16 Å (5 O), In at 2.27 Å (4 O)", "Bader_charge_e": 0.61}], "trapped_electrons": {"of_the_highest_filled_level": "In with 4 O has 20% (and gains 0.71 e), Zn with 3 O has 15% (and gains 0.32 e)", "closest_of_those_metals": "In–Zn at 2.96 Å, against 3.62 in the perfect film"}}, "end_over_the_start_eV": {"r²SCAN": 0.73, "HSE06": 0.69, "DD-PBE0": 0.71, "HISS": 0.91, "HSE06, relaxed": 0.68}, "barrier_eV": {"r²SCAN": 2.45, "HSE06": 2.49, "DD-PBE0": 2.5, "HISS": 2.68, "HSE06, relaxed": 2.48}, "barrier's_range_across_methods": {"eV": 0.24, "percent_of_their_mean": 9}, "zero-point_change_eV": -0.02, "rates": {"100 °C": {"prefactor_THz": 780.0, "log10_of_the_rate_per_second": {"r²SCAN": -18.2, "HSE06": -18.7, "DD-PBE0": -18.9, "HISS": -21.4, "HSE06, relaxed": -18.5}, "range_in_decades": 3.2, "H's_rate_over_D's": 3.4}, "250 °C": {"prefactor_THz": 360.0, "log10_of_the_rate_per_second": {"r²SCAN": -9.0, "HSE06": -9.4, "DD-PBE0": -9.5, "HISS": -11.3, "HSE06, relaxed": -9.3}, "range_in_decades": 2.3, "H's_rate_over_D's": 1.9}, "400 °C": {"prefactor_THz": 290.0, "log10_of_the_rate_per_second": {"r²SCAN": -3.9, "HSE06": -4.2, "DD-PBE0": -4.3, "HISS": -5.6, "HSE06, relaxed": -4.1}, "range_in_decades": 1.8, "H's_rate_over_D's": 1.7}}}]}], "note_on_the_runs": "A run of rough relaxations has up to four, with the time of all and the steps of the longest.", "run_times": ["rough r²SCAN relaxations of a search, in our DFT code, 9 runs (156 atoms): 434 to 1,362 s each on 4 vCPUs (AMD EPYC, Intel Xeon).", "rough r²SCAN bands, with their saddles and descents, in our DFT code, 16 runs (156 atoms): 143 to 2,543 s each on 8 vCPUs (AMD EPYC, Intel Xeon).", "r²SCAN saddle search and single point, in our DFT code, 3 runs (156 atoms): 193 to 590 s each on 8 vCPUs (AMD EPYC, Intel Xeon).", "single points in HSE06, DD-PBE0, HISS, with the search for lower states, in our DFT code, 4 runs (156 atoms): 42 to 115 s each on one H100.", "HSE06 saddle search and single point, in our DFT code, 2 runs (156 atoms): 33 s each on one H100.", "r²SCAN relaxation and single point, in our DFT code, 2 runs (156 atoms): 152 to 482 s each on 8 vCPUs (AMD EPYC, Intel Xeon).", "HSE06 relaxation and single point, in our DFT code, 2 runs (156 atoms): 25 to 31 s each on one H100.", "the whole cell's rough r²SCAN force constants, by finite differences, in our DFT code, 3 runs (156 atoms): 165 to 180 s each on one H100."]}